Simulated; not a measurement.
{"subject": "a clean grain boundary", "material": "TaN (WC type)", "boundary": "(11-22) twin boundary", "method": "Plane-wave PAW DFT in our DFT code, at 0 K, without vibrations or spin–orbit coupling. The cell is a periodic bicrystal of 52 atoms, with two equivalent boundaries about 14 Å apart. r²SCAN relaxed its atoms (to 0.01 eV/Å, from a shaken start in place of the program's test for saddles) and its third vector, with the other two held at r²SCAN's bulk lattice. The boundary's energy is the bicrystal's excess over the perfect crystal, on the same k-points in the plane. The work of separation is the energy to part one boundary into two faces in the same repeat, so it has no plastic work and no larger reconstruction. The faces are as the cut leaves them, and may keep part of the boundary. r²SCAN relaxed the faces on a coarser mesh, and their energy is on the bicrystal's. The values in PBEsol and RPBE are single points on r²SCAN's structures, scaled evenly to each method's own bulk volume. The bicrystal's mesh has 168 k-points, a Gaussian smearing of 0.15 eV is extrapolated to none, and the smooth cutoff's middle is 510 eV in r²SCAN, 480 eV in PBEsol and 480 eV in RPBE. The search for lower electronic states was on for these energies.", "search": "Potentials only proposed the structures. 1,150 trials, many with annealing, varied the grains' slide and the boundary's number of atoms, in repeats of up to 4 coincidence cells, at the crystal's own composition. Most ran on the learned potential NEP89, and the learned potential PET-MAD ranked the best. The first two searches, which were independent, ended on the same energy. r²SCAN relaxed 4 candidates, and this is the lowest that ended soundly, or the simplest within 0.003 J/m² plus 0.7% of it. The cut is the weakest that the potential found among 19 flat and wavy ones.", "lab_check": "Our energies of conducting compounds' boundaries have no lab check, as we found no usable measurement.", "our_tests": "These are of samples from all our crystals. Of 62 boundaries searched again, about three times as long and from other seeds, 4 fell by 3 to 5% in energy and no other by over 1%. In 30, grains 1.7 times as thick changed the energy by 1.3% on average (at most 6.5%), and the excess volume by 0.03 Å (10% of its mean). Relaxing 13 again, with no symmetry and the program's own tolerances and test for saddles, left 12 within 0.5%, while one grain of the other transformed. On six, VASP's r²SCAN was within 3% of our DFT code's in the work of separation, and in the energy within 4%, or 0.003 J/m² for a twin of 0.02.", "doubts": ["Its work of separation is an upper bound, as a larger repeat or a further search may find a weaker cut."], "geometry": {"relation": "The upper grain is the lower one turned by 180° about the boundary's normal.", "disorientation_deg": 104, "lower_grain's_directions": {"x": "[1-100]", "y": "[11-2-3]"}, "r²SCAN_lattice_constants_A": [2.937, 2.937, 2.885], "in_series": ["twins by 180° on planes through [1-100], at 89° (twice the plane's angle to (0001))", "twins by 180° about the boundary's normal"]}, "boundary_energy_J_m2": {"r²SCAN": 2.874, "PBEsol": 2.946, "RPBE": 2.413}, "work_of_separation_J_m2": {"r²SCAN": 3.84, "PBEsol": 3.98, "RPBE": 3.16}, "agreement": "The methods agree on the sign of the boundary's energy, and span 19% of r²SCAN's value. The methods agree on the sign of the work of separation, and span 21% of r²SCAN's value.", "r²SCAN_form": {"about": "A bond joins unlike atoms within 2.78 Å, so any between like atoms go uncounted. An atom is disturbed if its nearest shells, of twelve or more atoms, lie, as a root mean square, over a tenth of the shortest bond from their places in either grain. A hole's radius is the distance from its middle to the nearest nucleus. Counts are for one boundary.", "excess_volume_A3_per_A2": 0.91, "repeat_in_coincidence_cells": 1, "repeat's_area_A2": 20.9, "the_boundary's_plane_is": "no mirror or glide plane", "disturbed_atoms_per_nm2": 38.2, "net_bonds_missing_per_nm2": 19.1, "bonds_cut_in_separation_per_nm2": 9.6, "shortest_distances_A": {"bicrystal": {"N–N": 2.73, "N–Ta": 2.05, "Ta–Ta": 2.81}, "bulk": {"N–N": 2.88, "N–Ta": 2.23, "Ta–Ta": 2.88}}, "roomiest_hole's_radius_A": {"bicrystal": 2.39, "bulk": 1.84}}, "r²SCAN_sites": {"about": "The 4 most disturbed of the boundary's unlike sites, and then the bulk's.", "columns": ["element", "height_over_the_boundary_A", "in_each_repeat", "bonds", "shortest_bond_A", "mean_bond_A", "voronoi_volume_A3", "bader_charge_e"], "rows": [["Ta", 0.97, 2, 5, 2.05, 2.2, 13.3, 1.7], ["N", 1.04, 2, 5, 2.05, 2.18, 12.5, -1.76], ["N", 2.12, 2, 5, 2.12, 2.18, 13.0, -1.64], ["Ta", 1.97, 2, 5, 2.16, 2.23, 14.0, 1.54], ["Ta", "bulk", null, 6, 2.23, 2.23, 10.8, 1.66], ["N", "bulk", null, 6, 2.23, 2.23, 10.8, -1.66]]}, "r²SCAN_other_forms": [{"repeat_in_coincidence_cells": 2, "boundary_energy_J_m2": 3.21, "excess_volume_A3_per_A2": 0.88}, {"repeat_in_coincidence_cells": 1, "boundary_energy_J_m2": 3.657, "excess_volume_A3_per_A2": 0.83}], "r²SCAN_structure": {"about": "The relaxed bicrystal, in Cartesian Å. One boundary lies at z = 14.29, and the other at about 0.", "cell": [[5.086, 0.0, 0.0], [0.0, 4.116, 0.0], [0.0, 0.0, 28.573]], "atoms": ["Ta 1.90 0.88 0.97", "N 2.83 2.82 1.04", "Ta 4.60 1.99 1.97", "N 0.36 3.98 2.12", "N 2.88 0.92 3.00", "Ta 2.03 2.99 3.03", "N 0.33 2.00 4.05", "Ta 4.59 4.07 4.05", "N 2.88 3.04 5.09", "Ta 2.04 0.99 5.09", "N 0.34 4.10 6.11", "Ta 4.58 2.04 6.11", "N 2.88 1.03 7.14", "Ta 2.03 3.09 7.14", "N 0.34 2.08 8.17", "Ta 4.58 0.02 8.17", "N 2.88 3.13 9.20", "Ta 2.04 1.07 9.20", "Ta 4.59 2.11 10.24", "N 0.33 0.06 10.24", "Ta 2.03 3.18 11.26", "N 2.88 1.13 11.28", "N 0.36 2.19 12.17", "Ta 4.60 0.07 12.32", "N 2.83 3.35 13.24", "Ta 1.90 1.18 13.31", "Ta 3.19 3.24 15.26", "N 2.25 1.30 15.33", "Ta 0.49 2.13 16.25", "N 4.72 0.13 16.41", "N 2.20 3.19 17.29", "Ta 3.06 1.13 17.31", "N 4.76 2.12 18.34", "Ta 0.50 0.05 18.34", "N 2.20 1.07 19.37", "Ta 3.05 3.13 19.37", "N 4.75 0.02 20.40", "Ta 0.51 2.08 20.40", "N 2.20 3.09 21.43", "Ta 3.05 1.03 21.43", "N 4.75 2.04 22.46", "Ta 0.51 4.10 22.46", "N 2.20 0.99 23.49", "Ta 3.05 3.05 23.49", "Ta 0.50 2.01 24.52", "N 4.76 4.06 24.52", "Ta 3.06 0.93 25.55", "N 2.20 2.98 25.57", "N 4.72 1.93 26.45", "Ta 0.49 4.05 26.61", "N 2.25 0.76 27.53", "Ta 3.19 2.94 27.60"]}, "run_times": ["search for the boundary's low forms, on the learned potential NEP89 (in LAMMPS) and the learned potential PET-MAD, 2 runs: 414 to 631 s each on 16 vCPUs (AMD EPYC, Intel Xeon).", "r²SCAN relaxation of the bulk, in our DFT code (2 atoms): 33 s on 16 vCPUs (AMD EPYC).", "r²SCAN relaxation of one form of the boundary, with single points of it and of the perfect crystal, in our DFT code, 4 runs (48 to 96 atoms): 244 to 610 s each on 16 vCPUs (AMD EPYC).", "choice of the supercell (208 atoms): 1 s on 16 vCPUs (AMD EPYC).", "r²SCAN relaxation of the boundary's supercell, in our DFT code, 2 runs (208 atoms): 117 to 359 s each on 16 vCPUs (AMD EPYC).", "search for the weakest cut, on the learned potential PET-MAD (52 atoms): 30 s on 16 vCPUs (Intel Xeon).", "r²SCAN relaxation and single point of the cleaved cell, in our DFT code (52 atoms): 2,043 s on 16 vCPUs (AMD EPYC).", "r²SCAN single points of the bicrystal and the perfect crystal, in our DFT code, 2 runs (48 to 52 atoms): 600 to 606 s each on 16 vCPUs (AMD EPYC).", "PBEsol relaxation of the bulk, in our DFT code (2 atoms): 27 s on 16 vCPUs (AMD EPYC).", "PBEsol single points of the bicrystal and the perfect crystal, in our DFT code (52 atoms): 340 s on 16 vCPUs (AMD EPYC).", "PBEsol single point of the cleaved cell, in our DFT code (52 atoms): 338 s on 16 vCPUs (AMD EPYC).", "RPBE relaxation of the bulk, in our DFT code (2 atoms): 26 s on 16 vCPUs (AMD EPYC).", "RPBE single points of the bicrystal and the perfect crystal, in our DFT code (52 atoms): 269 s on 16 vCPUs (AMD EPYC).", "RPBE single point of the cleaved cell, in our DFT code (52 atoms): 274 s on 16 vCPUs (AMD EPYC).", "r²SCAN single points of the bicrystal and the perfect crystal, in our DFT code, in which at least one calculation stopped for want of memory: 387 s on 16 vCPUs (AMD EPYC).", "r²SCAN single points of the bicrystal and the perfect crystal, in our DFT code (96 atoms): 1,410 s on 32 vCPUs (AMD EPYC)."]}